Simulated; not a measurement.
{"property": "how strain changes a point defect's energies", "host": "silicon", "formula": "Si", "defect": "an interstitial C paired with an interstitial F", "symbol": "C_i–F_i", "method": "Plane-wave PAW DFT, in a supercell of 256 sites with one k-point away from Γ, Gaussian smearing of 0.01 eV and no symmetry, at 0 K and without vibrations, dispersion or spin–orbit coupling. Each charge starts from its own lowest site, structure and spin, which a search of many sites, rebonded shapes and random moves had found in r²SCAN and HSE06, without strain and with an older build. HSE06 relaxed the atoms to 0.005 eV/Å without strain, and to 0.01 at each strain of the series. DD-r²SCAN and r²SCAN each moved the atoms again, without strain. Each method has its own lattice and elastic constants, and its cutoff's middle is 510 eV in HSE06, 570 eV in DD-r²SCAN and 570 eV in r²SCAN. DD-r²SCAN is a dielectric-dependent global hybrid on r²SCAN, whose 8.5% of exact exchange is the inverse of r²SCAN's optical permittivity. G₀W₀ gives only the slope of the host's gap, on r²SCAN's orbitals and lattice and among 6×6×6 k-points, and warned that its gap or screening isn't converged. Each relaxed cell was searched for lower electronic states, with an open shell's net spin held. A strained one starts from the unstrained structure and magnetic order, so another form may come lower under strain. Dipoles come from the stress less the perfect supercell's, averaged over the defect's own symmetry. Charged formation energies have Kumagai and Oba's correction, with r²SCAN's static permittivity and its slope in the strain. Their dipoles take the band edge's own slope, in place of the program's estimated offset.", "known_error": "Against measurements, and as a share of their mean size, HSE06 missed the volumes of 12 dopants in Si, Ge, GaAs and diamond by 20% on average, the pressure shifts of 16 levels in Si, Ge, GaAs and InP by 19%, and the traceless dipoles of 6 defects in Si and diamond by 26%, with every clear sign right. Most of those levels' shifts are largely the band's own. No other host was checked, and so no oxide or nitride.", "definitions": "Strain and stress are positive in tension. The conventional cell's a lies along x and its b in the plane of x and y, and tensors are listed as xx, yy, zz, yz, xz and xy. The elastic dipole is minus the formation energy's slope in the strain, with the atoms' chemical potentials fixed. The relaxation volume is that energy's slope in the pressure, where 1 Å³ is 6.24 meV/GPa. It's the crystal's change of volume at a fixed number of sites. An atom's listed neighbours are only its nearest, and may leave out bonds that are over about a tenth longer. A charged defect's values depend on where its electrons go, and have the Fermi level tied to the valence band's top unless they name the conduction band. Where a strain splits either edge, dipoles and slopes take its mean, while the series takes the highest valence state and the lowest conduction one. Under biaxial strain the crystal is a film on the named plane with a free face, and under uniaxial stress a bar along the named direction with free sides, both by linear elasticity. Slopes are for the printed orientation under each equivalent plane or direction. The series takes at each sign the one that lowers the energy most, as if the defect could turn. Each charge is oriented and turned by itself, so the difference of two charges' printed slopes needn't be a level's.", "notes": [], "host_crystal": {"space_group": "Fd-3m", "a_b_c_Å": {"HSE06": [5.439, 5.439, 5.439], "DD-r²SCAN": [5.438, 5.438, 5.438], "r²SCAN": [5.444, 5.444, 5.444]}, "volume_per_atom_Å3": {"HSE06": 20.11, "DD-r²SCAN": 20.1, "r²SCAN": 20.17}, "bulk_modulus_GPa": {"HSE06": 98, "DD-r²SCAN": 99, "r²SCAN": 97}, "elastic_constants_in_HSE06_GPa": {"C11": 169, "C12": 63, "C44": 81}, "band_gap_eV": {"HSE06": 1.14, "DD-r²SCAN": 1.13, "r²SCAN": 0.77}, "gap_under_pressure_meV_per_GPa": {"HSE06": -17.8, "DD-r²SCAN": -17.0, "r²SCAN": -17.7, "G₀W₀": -15.4}, "dipole_to_add_per_unit_charge_for_the_conduction_band_in_HSE06_eV": [-1.7, -1.7, -1.7, 0.0, 0.0, 0.0]}, "states": [{"charge": 0, "net_spin_μB": 1, "structure_in_HSE06": {"point_group_within_0.04_Å": "m", "in_words": "One C has 3 Si at 1.78 to 1.87 Å, and lies 1.02 Å from a site of Si, which in the perfect crystal has 4 neighbours at a mean 2.35 Å. One F lies between the sites, with 1 Si at 1.65 Å. One Si has 1 F at 1.65 Å, 1 C at 1.78 Å and 2 Si at 2.31 Å, and lies 0.78 Å from a site of Si, which in the perfect crystal has 4 neighbours at a mean 2.35 Å. The host's other largest moves are Si by 0.36 Å, Si by 0.36 Å, Si by 0.31 Å and Si by 0.31 Å. The largest moments, in μB, are 0.46 on C.", "nearest_atoms_Å": ["Si 0.37 -0.37 0.48", "C 0.41 -0.41 -1.30", "F -0.78 0.77 0.82", "Si 1.65 -1.65 -1.87", "Si -0.84 0.84 -1.94", "Si 2.03 0.99 1.34", "Si -0.99 -2.03 1.34"]}, "elastic_dipole_eV": {"HSE06": [5.3, 5.3, 18.0, -2.3, 2.3, 4.0], "DD-r²SCAN": [5.5, 5.5, 18.4, -2.3, 2.3, 3.9], "r²SCAN": [5.4, 5.4, 18.2, -2.3, 2.3, 3.8]}, "relaxation_volume_Å3": {"HSE06": 15.6, "DD-r²SCAN": 15.9, "r²SCAN": 16.0}, "slopes_of_the_formation_energy": {"meV_per_%_of_biaxial_strain": {"(0 0 1)": {"HSE06": 28, "DD-r²SCAN": 26, "r²SCAN": 26}, "(0 1 0), (1 0 0)": {"HSE06": -194, "DD-r²SCAN": -199, "r²SCAN": -196}}, "meV_per_%_of_strain_under_uniaxial_stress": {"[1 1 0]": {"HSE06": -29, "DD-r²SCAN": -30, "r²SCAN": -29}, "[1 -1 0]": {"HSE06": 56, "DD-r²SCAN": 54, "r²SCAN": 53}, "[1 0 -1], [0 1 1]": {"HSE06": -67, "DD-r²SCAN": -68, "r²SCAN": -68}, "[1 0 1], [0 1 -1]": {"HSE06": -115, "DD-r²SCAN": -118, "r²SCAN": -116}}}}, {"charge": -1, "net_spin_μB": 0, "structure_in_HSE06": {"point_group_within_0.04_Å": "m", "in_words": "One C lies between the sites, with 3 Si at 1.75 to 1.82 Å. One F lies between the sites, with 1 Si at 1.66 Å. One Si has 1 F at 1.66 Å, 1 C at 1.75 Å and 2 Si at 2.31 Å, and lies 0.73 Å from a site of Si, which in the perfect crystal has 4 neighbours at a mean 2.35 Å. The host's other largest moves are Si by 0.36 Å, Si by 0.35 Å, Si by 0.34 Å and Si by 0.33 Å.", "nearest_atoms_Å": ["Si -0.37 0.37 0.45", "C -0.40 0.40 -1.30", "F 0.77 -0.77 0.85", "Si -1.62 1.62 -1.84", "Si 0.81 -0.81 -1.91", "Si -2.01 -0.97 1.38", "Si 0.97 2.01 1.39"]}, "elastic_dipole_eV": {"HSE06": [3.4, 3.4, 18.4, 2.5, -2.5, 3.6], "DD-r²SCAN": [3.5, 3.5, 18.9, 2.6, -2.6, 3.6], "r²SCAN": [3.4, 3.4, 18.6, 2.6, -2.6, 3.5]}, "relaxation_volume_Å3": {"HSE06": 13.8, "DD-r²SCAN": 14.0, "r²SCAN": 14.1}, "relaxation_volume_with_the_Fermi_level_at_the_conduction_band_Å3": {"HSE06": 16.6, "DD-r²SCAN": 16.8, "r²SCAN": 16.9}, "slopes_of_the_formation_energy": {"meV_per_%_of_biaxial_strain": {"(0 0 1)": {"HSE06": 69, "DD-r²SCAN": 68, "r²SCAN": 68}, "(0 1 0), (1 0 0)": {"HSE06": -193, "DD-r²SCAN": -199, "r²SCAN": -195}}, "meV_per_%_of_strain_under_uniaxial_stress": {"[1 1 0]": {"HSE06": -6, "DD-r²SCAN": -6, "r²SCAN": -6}, "[1 -1 0]": {"HSE06": 70, "DD-r²SCAN": 70, "r²SCAN": 69}, "[1 0 -1], [0 1 1]": {"HSE06": -117, "DD-r²SCAN": -121, "r²SCAN": -119}, "[1 0 1], [0 1 -1]": {"HSE06": -63, "DD-r²SCAN": -65, "r²SCAN": -64}}}}], "levels": [{"transition": "(0/-1)", "above_the_valence_band_eV": {"HSE06": 0.72, "DD-r²SCAN": 0.7, "r²SCAN": 0.49}, "growth_of_its_distance_from_the_valence_band_meV_per_GPa": {"HSE06": -11, "DD-r²SCAN": -11, "r²SCAN": -12}, "growth_of_its_distance_from_the_conduction_band_meV_per_GPa": {"HSE06": -6, "DD-r²SCAN": -6, "r²SCAN": -6}}], "agreement_of_the_methods": "Each of the defect's volumes and slopes has 3 methods. Of the 16 that aren't close to zero, they agree on every sign, and their range is a median 3% of the largest size. They agree on the order of the charges' volumes.", "series_in_HSE06": {"hydrostatic_pressure": {"volume_change_%": [-1.5, 0.0, 1.5], "pressure_GPa": [1.52, 0.0, -1.42], "band_gap_eV": [1.109, 1.136, 1.162], "charge_0": {"change_in_formation_energy_meV": [145, 0, -141], "mean_distance_from_C_to_its_3_nearest_Si_Å": [1.83, 1.835, 1.841], "mean_distance_from_F_to_its_1_nearest_Si_Å": [1.649, 1.649, 1.649]}, "charge_-1": {"change_in_formation_energy_meV": [127, 0, -125], "mean_distance_from_C_to_its_3_nearest_Si_Å": [1.789, 1.793, 1.797], "mean_distance_from_F_to_its_1_nearest_Si_Å": [1.659, 1.659, 1.658]}, "(0/-1)_above_the_valence_band_eV": [0.7, 0.718, 0.734]}, "biaxial_strain_on_(0 0 1)_unless_another_is_named": {"strain_%": [-2.0, -1.0, 0.0, 1.0, 2.0], "stress_GPa": [-3.92, -1.9, 0.0, 1.8, 3.49], "volume_change_per_unit_strain": 1.26, "band_gap_eV": [0.89, 1.015, 1.136, 0.965, 0.8], "rise_of_the_valence_top_beyond_its_mean_slope_meV": [97, 46, 0, 86, 169], "what_spin–orbit_coupling_would_add_to_that_rise_meV": [0, 0, 0, -14, -15], "charge_0": {"plane": ["(0 0 1)", "(0 0 1)", null, "(0 1 0)", "(0 1 0)"], "change_in_formation_energy_meV": [-60, -29, 0, -192, -381], "mean_distance_from_C_to_its_3_nearest_Si_Å": [1.825, 1.83, 1.835, 1.84, 1.844], "mean_distance_from_F_to_its_1_nearest_Si_Å": [1.649, 1.649, 1.649, 1.649, 1.649]}, "charge_-1": {"plane": ["(0 0 1)", "(0 0 1)", null, "(0 1 0)", "(0 1 0)"], "change_in_formation_energy_meV": [-240, -116, 0, -279, -554], "mean_distance_from_C_to_its_3_nearest_Si_Å": [1.786, 1.789, 1.793, 1.796, 1.8], "mean_distance_from_F_to_its_1_nearest_Si_Å": [1.659, 1.658, 1.659, 1.659, 1.659]}, "(0/-1)_above_the_valence_band_eV": [0.538, 0.631, 0.718, 0.632, 0.545]}, "uniaxial_stress_along_[1 1 0]_unless_another_is_named": {"strain_%": [-1.0, 0.0, 1.0], "stress_GPa": [-1.76, 0.0, 1.7], "volume_change_per_unit_strain": 0.59, "band_gap_eV": [1.027, 1.136, 1.048], "rise_of_the_valence_top_beyond_its_mean_slope_meV": [74, 0, 40], "what_spin–orbit_coupling_would_add_to_that_rise_meV": [-13, 0, -5], "charge_0": {"direction": ["[1 -1 0]", null, "[1 0 1]"], "change_in_formation_energy_meV": [-57, 0, -116], "mean_distance_from_C_to_its_3_nearest_Si_Å": [1.831, 1.835, 1.837], "mean_distance_from_F_to_its_1_nearest_Si_Å": [1.649, 1.649, 1.649]}, "charge_-1": {"direction": ["[1 -1 0]", null, "[1 0 -1]"], "change_in_formation_energy_meV": [-146, 0, -157], "mean_distance_from_C_to_its_3_nearest_Si_Å": [1.789, 1.793, 1.794], "mean_distance_from_F_to_its_1_nearest_Si_Å": [1.659, 1.659, 1.658]}, "(0/-1)_above_the_valence_band_eV": [0.629, 0.718, 0.677]}}, "run_times": ["HSE06 relaxation and search for lower states of the perfect supercell, in the DFT code (256 atoms): 48 s on one H200.", "HSE06 relaxation and search for lower states, in the DFT code, 2 runs (258 atoms): 56 to 57 s each on one H200.", "HSE06 relaxations and searches for lower states under strain of the perfect supercell, in the DFT code, 6 runs (256 atoms): 78 to 147 s each on one H200.", "HSE06 relaxations and searches for lower states under strain, in the DFT code, 2 runs (258 atoms): 342 to 379 s each on one H200.", "DD-r²SCAN relaxation and search for lower states of the perfect supercell, in the DFT code (256 atoms): 62 s on one H200.", "DD-r²SCAN relaxation and search for lower states, in the DFT code, 2 runs (258 atoms): 68 to 71 s each on one H200.", "r²SCAN relaxation and search for lower states of the perfect supercell, in the DFT code (256 atoms): 229 s on 16 vCPUs (AMD EPYC).", "r²SCAN relaxation and search for lower states, in the DFT code, 2 runs (258 atoms): 318 to 591 s each on 16 vCPUs (AMD EPYC)."]}